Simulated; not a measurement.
{"material": "Pnma SrGd₂O₄(100) on R-3m BaNiF₆(11-20)", "family": "junctions of semiconductors and insulators", "design": {"substrate": "BaNiF6", "film": "SrGd2O4", "fit": 1}, "method": "One abrupt interface between two stoichiometric slabs in vacuum, at 0 K, with the film strained to the substrate. Indices are on the axes of each space group's standard setting. Each crystal was relaxed beforehand in r²SCAN+rVV10 in VASP. The learned potential PET-MAD ranked its faces and endings, and with D3 chose the arrangement, and but for magnetic metals and some other magnets set the film's thinning and inner displacements and each slab's far face, which DFT holds as they are. r²SCAN+rVV10 in our DFT code (PAW, 480 eV, dipole correction) relaxed up to 6 Å on each side of the interface, and the same atoms of each slab alone, for up to three pairs of endings. The values are those of the pair with the highest work of separation less the cost of its two cuts, which is the potential's less what the bare slabs gain in DFT. Band edges are those of the unstrained bulk crystals in HSE06, plus any spin–orbit shift from r²SCAN in VASP, lined up by the atoms' potentials in each slab's middle, and followed to the interface along any field there.", "check_against_measurements": {"summary": "The valence offsets were compared with published measurements on 103 pairs, whatever face was measured, and the conduction offsets on 40, many of them derived from measured gaps. They were 0.91 and 0.93 eV off (root mean square). Half of the valence offsets were within 0.38 eV, but 19 missed by over 1 eV, and the worst by 3.9 eV. Sorted afterwards, those with a face that is said to be made neutral by a partly filled plane, or with a warning of a field, did no better than predicting no change, and those with a gap of over 6 eV were about 1.2 eV off. The work and the dipole are unchecked. About a fifth of the library was added after this comparison: most of its magnets, ordered alloys and semimetals, every crystal of over 24 atoms, and those with Pr, Nd or a noble gas.", "properties": {"valence offset": {"bar": "missed, with a mean error in a change of 0.92 eV, against a bar of 0.35 and 1.76 for predicting no change", "least_change_taken_as_resolved": "0.95 eV"}, "conduction offset": {"bar": "missed, with a mean error in a change of 0.70 eV, against a bar of 0.35 and 1.42 for predicting no change", "least_change_taken_as_resolved": "0.95 eV"}}}, "known_limit": "Where our DFT code holds a lanthanide's 4f shell in the core, it uses pslibrary's PAW files with an added f projector. That projector was set by agreement with VASP, so a repeat in VASP isn't wholly independent.", "warnings": ["The 4f electrons of Gd are held in the core, as for a trivalent atom, by pslibrary's PAW files with an added f projector that was set by agreement with VASP.", "Only those faces of SrGd₂O₄ that have small cells were tried, so it may have one of lower energy.", "Nothing tests how far the two crystals would react in time, or whether this interface could be grown. Other faces, endings or oxygen contents can give very different values."], "caution": "Some of these results are doubtful; see the notes after them.", "substrate": {"formula": "BaNiF6", "space_group": "R-3m", "lattice_lengths_A": [7.248, 7.248, 6.913], "face": "(11-20)", "cells_in_the_ending": 1, "outer_planes_before_relaxing": "F₂, BaNiF₂ at 1.2 Å, F₂ at 2.5 Å", "on_the_relaxed_bare_face": "each element's outermost atom lies at a depth of 0.0 Å for F, 1.2 Å for Ni and 1.4 Å for Ba", "hse06_gap_eV": 3.98, "r2scan_rvv10_gap_without_spin_orbit_coupling_eV": 2.13, "spin_orbit_coupling_included": true, "bare_ionisation_energy_eV": 10.59, "bare_electron_affinity_eV": 6.61}, "film": {"formula": "SrGd2O4", "space_group": "Pnma", "lattice_lengths_A": [10.054, 3.45, 11.98], "face": "(100)", "cells_in_the_ending": 1, "outer_planes_before_relaxing": "Sr, O at 0.4 Å, O at 1.2 Å, Gd₂O at 1.7 Å (the cut goes through a plane of Sr₂, and leaves it partly filled, with Sr)", "on_the_relaxed_bare_face": "each element's outermost atom lies at a depth of 0.0 Å for Sr, 0.2 Å for O and 1.4 Å for Gd", "note": "The lattice lengths are the unstrained crystal's, and the bare levels the strained film's.", "hse06_gap_eV": 5.09, "r2scan_rvv10_gap_without_spin_orbit_coupling_eV": 4.07, "spin_orbit_coupling_included": true, "bare_ionisation_energy_eV": 5.02, "bare_electron_affinity_eV": -0.07}, "fit": "2 cells of SrGd₂O₄(100) on 3 of BaNiF₆(11-20), with [010] along [0001], in 86.8 Å² and 232 atoms; the film is strained by +4.8% and +0.2% in the plane and −0.8% along its normal", "values": {"valence_offset_eV": 2.83, "conduction_offset_eV": 3.93, "work_of_separation_J_per_m2": 0.79, "shortest_distance_across_A": 2.38, "interface_dipole_eV": -2.75, "alignment": "staggered (type II), with the lower conduction edge in BaNiF₆ and the higher valence edge in SrGd₂O₄"}, "standard_errors": {}, "definitions": {"valence_offset_eV": "The film's valence edge less the substrate's.", "conduction_offset_eV": "The film's conduction edge less the substrate's.", "work_of_separation_J_per_m2": "The energy to part the interface into two relaxed slabs, with the film still strained.", "shortest_distance_across_A": "The shortest distance between an atom of the substrate and one of the film.", "interface_dipole_eV": "How far joining raises the film's levels against the substrate's, from where a common vacuum level puts them."}, "search": ["the learned potential PET-MAD, with D3's dispersion, relaxed 32 placings, and has a work of separation of 1.29 J/m² for this one", "BaNiF₆ ends, before relaxing and in one cell of its face, in F₂, BaNiF₂ at 1.2 Å, F₂ at 2.5 Å", "SrGd₂O₄ ends, before relaxing and in one cell of its face, in Sr, O at 0.4 Å, O at 1.2 Å, Gd₂O at 1.7 Å (the cut goes through a plane of Sr₂, and leaves it partly filled, with Sr)", "the potential has no spin, and was given Y in place of Gd"], "other_endings": [], "bonding": "shortest distance across 2.38 Å (O–F, the film's atom first); contacts within 1.17 times their covalent radii and 0.7 Å of both atoms' shortest: Gd–F 5.8 per nm² at 2.40–2.81 Å, Sr–F 6.9 per nm² at 2.43–2.68 Å, O–Ba 1.2 per nm² at 3.01 Å, Sr–Ni 1.2 per nm² at 3.13 Å", "structure": {"cell_A": [[3.335, 6.056, 0.0], [-10.996, 6.056, 0.0], [0.0, 0.0, 51.2]], "symbols": "F F Ba Ni F F F F F F Ba Ni F F F F F F Ba Ni F F F F F F Ba Ni F F F F F F Ba Ni F F F F F F Ba Ni F F F F F F Ba Ni F F F F F F Ba Ni F F F F F F Ba Ni F F F F F F Ba Ni F F F F F F Ba Ni F F F F F F Ba Ni F F F F F F Ba Ni F F F F F F Ba Ni F F F F F F Ba Ni F F F F Sr O O Gd Gd O O O O Gd Gd O O Sr Sr O O Gd Gd O O O O Gd Gd O O Sr Sr O O Gd Gd O O O O Gd Gd O O Sr Sr O O Gd Gd O O O O Gd Gd O O Sr Sr O O Gd Gd O O O O Gd Gd O O Sr Sr O O Gd Gd O O O O Gd Gd O O Sr Sr O O Gd Gd O O O O Gd Gd O O Sr Sr O O Gd Gd O O O O Gd Gd O O Sr", "substrate_atoms": 120, "positions_from_the_learned_potential_A": [[-3.46, 9.73, 6.65], [-5.68, 8.47, 6.67], [-0.0, 0.01, 8.02], [-4.55, 9.09, 7.87], [-3.77, 7.48, 7.83], [-5.33, 10.7, 7.87], [-5.66, 8.48, 9.16], [-3.41, 9.68, 9.13], [-2.71, 6.65, 10.36], [-9.74, 5.48, 10.37], [-6.94, 9.09, 11.57], [-8.61, 6.06, 11.61], [-7.86, 4.45, 11.59], [-4.58, 7.67, 11.61], [-9.74, 5.47, 12.84], [-2.69, 6.64, 12.84], [-3.41, 9.67, 13.99], [-5.69, 8.5, 13.99], [-7.66, 12.11, 15.23], [-4.55, 9.08, 15.23], [-3.81, 7.47, 15.23], [-5.29, 10.7, 15.23], [-5.69, 8.5, 16.47], [-3.41, 9.67, 16.47], [-2.69, 6.64, 17.61], [-9.74, 5.47, 17.61], [-6.99, 9.07, 18.65], [-8.57, 6.01, 18.84], [-7.79, 4.4, 18.84], [-4.62, 7.67, 18.96], [-6.32, 11.35, 20.08], [-2.74, 6.7, 20.17], [-7.46, 4.61, 22.98], [-6.08, 9.25, 22.35], [-5.99, 6.54, 22.29], [-5.15, 9.52, 23.87], [-4.08, 8.07, 23.41], [-6.29, 11.0, 24.37], [-6.24, 8.31, 24.77], [-4.32, 9.93, 25.38], [-8.24, 9.73, 6.65], [0.54, 2.41, 6.67], [-1.44, 6.06, 8.02], [1.67, 3.03, 7.87], [-8.55, 7.48, 7.83], [0.89, 4.64, 7.87], [0.56, 2.43, 9.16], [-8.19, 9.68, 9.13], [-7.49, 6.65, 10.36], [-0.19, 5.48, 10.37], [-0.72, 3.03, 11.57], [0.94, 6.06, 11.61], [1.69, 4.45, 11.59], [-9.35, 7.67, 11.61], [-0.19, 5.47, 12.84], [-7.47, 6.64, 12.84], [-8.19, 9.67, 13.99], [0.53, 2.44, 13.99], [-1.44, 6.06, 15.23], [-9.33, 9.08, 15.23], [-8.59, 7.47, 15.23], [0.93, 4.65, 15.23], [0.53, 2.44, 16.47], [-8.19, 9.67, 16.47], [-7.47, 6.64, 17.61], [-0.19, 5.47, 17.61], [-0.73, 3.03, 18.75], [0.93, 6.06, 18.86], [1.7, 4.45, 18.89], [-9.35, 7.6, 18.92], [-0.19, 5.46, 20.14], [-7.4, 6.61, 20.08], [-8.39, 9.43, 21.21], [0.32, 2.27, 21.19], [-7.62, 11.72, 22.1], [1.47, 2.71, 22.45], [-8.73, 7.15, 22.38], [0.75, 4.43, 22.74], [0.26, 1.92, 23.65], [-8.49, 9.24, 23.83], [-2.02, 3.67, 6.65], [-4.24, 2.41, 6.67], [-6.22, 6.06, 8.02], [-3.11, 3.03, 7.87], [-2.33, 1.43, 7.83], [-3.89, 4.64, 7.87], [-4.21, 2.43, 9.16], [-1.97, 3.63, 9.13], [2.07, 6.65, 10.36], [-4.97, 5.48, 10.37], [-5.5, 3.03, 11.57], [-3.83, 6.06, 11.61], [-3.09, 4.45, 11.59], [0.2, 7.67, 11.61], [-4.97, 5.47, 12.84], [2.08, 6.64, 12.84], [-1.97, 3.61, 13.99], [-4.25, 2.44, 13.99], [-6.22, 6.06, 15.23], [-3.11, 3.03, 15.23], [-2.37, 1.41, 15.23], [-3.85, 4.65, 15.23], [-4.25, 2.44, 16.47], [-1.97, 3.61, 16.47], [2.08, 6.64, 17.61], [-4.97, 5.47, 17.61], [-5.45, 3.02, 18.7], [-3.83, 6.06, 18.87], [-3.06, 4.46, 18.89], [0.17, 7.68, 18.93], [-4.95, 5.42, 20.13], [2.04, 6.65, 20.13], [-2.12, 3.78, 21.55], [-4.43, 2.73, 21.79], [-1.4, 6.28, 22.47], [-3.16, 3.34, 22.92], [-2.41, 1.62, 23.05], [-3.87, 5.03, 22.88], [-4.17, 2.88, 24.36], [-1.91, 4.07, 24.03], [-5.96, 5.33, 44.55], [-6.63, 7.66, 44.33], [-3.54, 5.96, 43.69], [-8.42, 6.68, 43.13], [-3.01, 3.7, 42.99], [0.65, 1.68, 43.01], [-1.09, 4.61, 42.44], [-6.46, 5.6, 42.14], [-7.91, 8.37, 41.63], [-4.54, 6.52, 41.57], [0.96, 3.48, 41.81], [-3.95, 4.22, 41.14], [-0.58, 2.36, 40.28], [-1.52, 4.84, 39.89], [-8.04, 6.45, 39.88], [-5.13, 6.85, 39.5], [-8.61, 8.73, 38.72], [-5.31, 4.97, 38.25], [0.18, 1.94, 38.17], [-3.29, 3.8, 38.19], [-0.12, 4.08, 37.5], [-7.25, 6.02, 37.37], [-4.08, 6.3, 36.68], [-7.55, 8.16, 36.7], [-2.05, 5.13, 36.63], [-9.76, 7.43, 36.15], [-2.26, 3.22, 35.31], [-5.69, 5.22, 34.91], [0.64, 3.71, 34.98], [-6.92, 7.76, 34.57], [-3.42, 5.92, 33.74], [-8.39, 6.64, 33.26], [-2.89, 3.62, 33.19], [0.59, 1.76, 33.21], [-0.92, 4.51, 32.51], [-6.44, 5.6, 32.39], [-7.95, 8.34, 31.69], [-4.48, 6.49, 31.71], [1.02, 3.46, 31.64], [-3.94, 4.19, 31.16], [-0.46, 2.3, 30.41], [-1.67, 4.91, 29.97], [-7.93, 6.39, 29.89], [-5.22, 6.88, 29.64], [-8.63, 8.75, 28.75], [-5.38, 4.99, 28.09], [0.13, 1.97, 28.26], [-3.27, 3.81, 28.27], [-0.16, 4.16, 27.88], [-7.39, 6.13, 27.45], [-3.99, 6.19, 26.89], [-7.64, 8.24, 26.73], [-2.05, 5.12, 26.79], [-9.83, 7.45, 26.34], [-1.72, 2.89, 26.04], [0.48, 3.76, 25.25], [-4.29, 8.35, 44.55], [-8.29, 4.63, 44.33], [-5.21, 2.93, 43.69], [-6.75, 9.71, 43.13], [-1.34, 6.73, 42.99], [2.32, 4.71, 43.01], [-2.75, 1.58, 42.44], [-4.79, 8.63, 42.14], [-9.58, 5.34, 41.63], [-6.21, 3.49, 41.57], [-0.71, 0.45, 41.81], [-2.28, 7.25, 41.14], [1.09, 5.39, 40.28], [-3.19, 1.81, 39.89], [-6.37, 9.48, 39.88], [-6.8, 3.82, 39.5], [-10.27, 5.7, 38.72], [-3.64, 8.0, 38.25], [1.85, 4.97, 38.17], [-1.62, 6.83, 38.19], [-1.78, 1.05, 37.5], [-5.58, 9.05, 37.37], [-5.75, 3.27, 36.68], [-9.22, 5.13, 36.7], [-3.72, 2.1, 36.63], [-8.09, 10.46, 36.15], [-0.59, 6.25, 35.31], [-4.02, 8.25, 34.91], [-1.02, 0.68, 34.98], [-8.59, 4.73, 34.57], [-5.09, 2.89, 33.74], [-6.72, 9.67, 33.26], [-1.22, 6.65, 33.19], [2.25, 4.79, 33.21], [-2.58, 1.48, 32.51], [-4.77, 8.62, 32.39], [-9.62, 5.32, 31.69], [-6.14, 3.46, 31.71], [-0.64, 0.43, 31.64], [-2.27, 7.21, 31.16], [1.21, 5.34, 30.45], [-3.37, 1.89, 29.92], [-6.23, 9.41, 29.96], [-6.91, 3.87, 29.64], [-10.27, 5.74, 28.75], [-3.79, 8.03, 28.04], [1.87, 4.95, 28.35], [-1.59, 6.82, 28.23], [1.46, 7.09, 27.79], [-5.81, 9.14, 27.6], [-5.67, 3.17, 26.97], [-9.26, 5.15, 26.73], [-0.47, 8.14, 26.66], [-8.26, 10.52, 26.35], [-0.41, 6.13, 25.5], [-1.21, 0.7, 25.26]], "relaxed_positions_A": [[-3.46, 9.73, 6.65], [-5.68, 8.47, 6.67], [-0.0, 0.01, 8.02], [-4.55, 9.09, 7.87], [-3.77, 7.48, 7.83], [-5.33, 10.7, 7.87], [-5.66, 8.48, 9.16], [-3.41, 9.68, 9.13], [-2.71, 6.65, 10.36], [-9.74, 5.48, 10.37], [-6.94, 9.09, 11.57], [-8.61, 6.06, 11.61], [-7.86, 4.45, 11.59], [-4.58, 7.67, 11.61], [-9.74, 5.47, 12.84], [-2.69, 6.64, 12.84], [-3.41, 9.67, 13.99], [-5.69, 8.5, 13.99], [-7.66, 12.11, 15.23], [-4.55, 9.08, 15.23], [-3.81, 7.47, 15.23], [-5.29, 10.7, 15.23], [-5.69, 8.5, 16.47], [-3.41, 9.67, 16.47], [-2.69, 6.64, 17.61], [-9.74, 5.47, 17.61], [-6.99, 9.06, 18.72], [-8.57, 6.01, 18.84], [-7.8, 4.4, 18.84], [-4.61, 7.68, 18.95], [-6.34, 11.36, 20.07], [-2.72, 6.71, 20.18], [-7.34, 4.5, 23.03], [-6.01, 9.23, 22.31], [-6.03, 6.53, 22.34], [-5.1, 9.44, 23.87], [-4.06, 8.01, 23.41], [-6.18, 10.91, 24.35], [-6.23, 8.25, 24.71], [-4.27, 9.75, 25.4], [-8.24, 9.73, 6.65], [0.54, 2.41, 6.67], [-1.44, 6.06, 8.02], [1.67, 3.03, 7.87], [-8.55, 7.48, 7.83], [0.89, 4.64, 7.87], [0.56, 2.43, 9.16], [-8.19, 9.68, 9.13], [-7.49, 6.65, 10.36], [-0.19, 5.48, 10.37], [-0.72, 3.03, 11.57], [0.94, 6.06, 11.61], [1.69, 4.45, 11.59], [-9.35, 7.67, 11.61], [-0.19, 5.47, 12.84], [-7.47, 6.64, 12.84], [-8.19, 9.67, 13.99], [0.53, 2.44, 13.99], [-1.44, 6.06, 15.23], [-9.33, 9.08, 15.23], [-8.59, 7.47, 15.23], [0.93, 4.65, 15.23], [0.53, 2.44, 16.47], [-8.19, 9.67, 16.47], [-7.47, 6.64, 17.61], [-0.19, 5.47, 17.61], [-0.74, 3.03, 18.86], [0.93, 6.05, 18.86], [1.68, 4.43, 18.86], [-9.35, 7.61, 18.88], [-0.2, 5.46, 20.13], [-7.41, 6.62, 20.07], [-8.34, 9.41, 21.18], [0.38, 2.21, 21.16], [-7.59, 11.68, 22.13], [1.49, 2.7, 22.43], [-8.69, 7.07, 22.42], [0.78, 4.52, 22.75], [0.24, 1.93, 23.61], [-8.47, 9.25, 23.8], [-2.02, 3.67, 6.65], [-4.24, 2.41, 6.67], [-6.22, 6.06, 8.02], [-3.11, 3.03, 7.87], [-2.33, 1.43, 7.83], [-3.89, 4.64, 7.87], [-4.21, 2.43, 9.16], [-1.97, 3.63, 9.13], [2.07, 6.65, 10.36], [-4.97, 5.48, 10.37], [-5.5, 3.03, 11.57], [-3.83, 6.06, 11.61], [-3.09, 4.45, 11.59], [0.2, 7.67, 11.61], [-4.97, 5.47, 12.84], [2.08, 6.64, 12.84], [-1.97, 3.61, 13.99], [-4.25, 2.44, 13.99], [-6.22, 6.06, 15.23], [-3.11, 3.03, 15.23], [-2.37, 1.41, 15.23], [-3.85, 4.65, 15.23], [-4.25, 2.44, 16.47], [-1.97, 3.61, 16.47], [2.08, 6.64, 17.61], [-4.97, 5.47, 17.61], [-5.45, 3.02, 18.79], [-3.83, 6.07, 18.88], [-3.06, 4.45, 18.89], [0.18, 7.68, 18.91], [-4.95, 5.43, 20.14], [2.04, 6.63, 20.12], [-2.07, 3.8, 21.58], [-4.39, 2.72, 21.74], [-1.36, 6.29, 22.54], [-3.14, 3.37, 22.92], [-2.4, 1.65, 23.06], [-3.86, 5.06, 22.85], [-4.18, 2.92, 24.33], [-1.93, 4.14, 24.08], [-6.01, 5.34, 44.55], [-6.67, 7.68, 44.32], [-3.59, 5.98, 43.69], [-8.47, 6.7, 43.13], [-3.05, 3.72, 42.98], [0.61, 1.7, 43.0], [-1.13, 4.63, 42.44], [-6.51, 5.62, 42.14], [-7.96, 8.38, 41.63], [-4.59, 6.53, 41.56], [0.92, 3.5, 41.81], [-4.0, 4.24, 41.14], [-0.63, 2.38, 40.27], [-1.56, 4.86, 39.89], [-8.08, 6.47, 39.88], [-5.18, 6.87, 39.49], [-8.65, 8.75, 38.72], [-5.35, 4.99, 38.24], [0.14, 1.96, 38.17], [-3.33, 3.82, 38.19], [-0.16, 4.1, 37.49], [-7.3, 6.04, 37.37], [-4.12, 6.32, 36.68], [-7.6, 8.18, 36.69], [-2.1, 5.15, 36.62], [-9.8, 7.45, 36.14], [-2.3, 3.24, 35.31], [-5.73, 5.24, 34.91], [0.6, 3.73, 34.97], [-6.97, 7.78, 34.57], [-3.47, 5.94, 33.73], [-8.43, 6.66, 33.26], [-2.93, 3.64, 33.18], [0.54, 1.78, 33.2], [-0.96, 4.53, 32.51], [-6.49, 5.62, 32.39], [-7.99, 8.36, 31.69], [-4.52, 6.51, 31.71], [0.98, 3.47, 31.63], [-3.98, 4.21, 31.16], [-0.57, 2.35, 30.35], [-1.67, 4.92, 29.98], [-7.98, 6.42, 29.92], [-5.29, 6.91, 29.61], [-8.67, 8.76, 28.71], [-5.42, 5.03, 28.13], [0.08, 1.99, 28.22], [-3.29, 3.8, 28.26], [-0.19, 4.2, 27.81], [-7.38, 6.14, 27.44], [-4.03, 6.21, 26.86], [-7.66, 8.23, 26.67], [-2.09, 5.11, 26.71], [-9.85, 7.43, 26.27], [-1.71, 2.84, 26.06], [0.48, 3.75, 25.2], [-4.34, 8.37, 44.55], [-8.34, 4.65, 44.32], [-5.25, 2.95, 43.69], [-6.8, 9.72, 43.13], [-1.39, 6.75, 42.98], [2.27, 4.72, 43.0], [-2.8, 1.6, 42.44], [-4.84, 8.65, 42.14], [-9.62, 5.36, 41.63], [-6.25, 3.51, 41.56], [-0.75, 0.47, 41.81], [-2.33, 7.27, 41.14], [1.04, 5.41, 40.27], [-3.23, 1.83, 39.89], [-6.41, 9.5, 39.88], [-6.84, 3.84, 39.49], [-10.32, 5.72, 38.72], [-3.69, 8.02, 38.24], [1.81, 4.99, 38.17], [-1.66, 6.85, 38.19], [-1.83, 1.07, 37.49], [-5.63, 9.07, 37.37], [-5.79, 3.29, 36.68], [-9.27, 5.15, 36.69], [-3.77, 2.12, 36.62], [-8.13, 10.48, 36.14], [-0.63, 6.26, 35.31], [-4.07, 8.27, 34.91], [-1.07, 0.7, 34.97], [-8.63, 4.75, 34.57], [-5.13, 2.91, 33.73], [-6.76, 9.69, 33.26], [-1.26, 6.67, 33.18], [2.21, 4.81, 33.2], [-2.63, 1.5, 32.51], [-4.82, 8.64, 32.39], [-9.66, 5.33, 31.69], [-6.19, 3.48, 31.71], [-0.69, 0.45, 31.63], [-2.32, 7.23, 31.16], [1.1, 5.39, 30.39], [-3.38, 1.89, 29.96], [-6.28, 9.42, 29.99], [-6.98, 3.9, 29.61], [-10.29, 5.76, 28.73], [-3.87, 8.07, 28.05], [1.85, 4.96, 28.32], [-1.58, 6.81, 28.19], [1.4, 7.1, 27.7], [-5.84, 9.15, 27.6], [-5.71, 3.19, 26.94], [-9.26, 5.16, 26.71], [-0.52, 8.12, 26.61], [-8.27, 10.54, 26.27], [-0.44, 6.14, 25.4], [-1.21, 0.68, 25.2]], "largest_force_eV_per_A": 0.075}, "notes_on_the_results": {"warnings": ["The slab of BaNiF₆ carries a field, by which its levels are put 0.13 eV lower at the interface than in its middle. The values are less sure for that.", "The slab of SrGd₂O₄ carries a field, by which its levels are put 0.14 eV higher at the interface than in its middle. The values are less sure for that.", "In the slab of SrGd₂O₄, the elements' potentials have shifted from the bulk's by amounts that differ by 0.38 eV, and their mean places its edges.", "SrGd₂O₄'s bare levels, and so the dipole, are those of its partly filled plane, and may be far from a real surface's. So may the line-up, where the crystals hardly bond.", "The joined cell has next to no gap in r²SCAN, so the offsets depend on how the states there are filled.", "The joined cell has rearranged, moving an atom of F in BaNiF₆ by 2.1 Å, and another search could end elsewhere."]}, "run_times": ["structure search with the learned potential PET-MAD and D3 (232 atoms): 656 s on 16 vCPUs (Intel Xeon).", "r²SCAN+rVV10 potentials and edges of a bulk crystal in our DFT code (8 atoms): 6 s on 16 vCPUs (AMD EPYC).", "HSE06 band edges of a bulk crystal in our DFT code (8 atoms): 9 s on 16 vCPUs (AMD EPYC).", "r²SCAN+rVV10 potentials and edges of a bulk crystal in our DFT code (28 atoms): 7 s on 16 vCPUs (AMD EPYC).", "HSE06 band edges of a bulk crystal in our DFT code (28 atoms): 85 s on 60 vCPUs (AMD EPYC).", "r²SCAN+rVV10 relaxation of a slab in our DFT code, 2 runs (112 to 232 atoms): 774 to 8,599 s each on 16 vCPUs (Intel Xeon).", "r²SCAN+rVV10 single point of a slab in our DFT code, 2 runs (112 to 232 atoms): 247 to 6,585 s each on 16 vCPUs (Intel Xeon).", "r²SCAN+rVV10 relaxation of a slab in our DFT code (120 atoms): 291 s on 16 vCPUs (Intel Xeon).", "r²SCAN+rVV10 single point of a slab in our DFT code (120 atoms): 132 s on 16 vCPUs (Intel Xeon)."]}